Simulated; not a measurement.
{"subject": "Segregation of H as an interstitial, at charge +1, to the (110) twin boundary of HfO2 (monoclinic)", "series": ["Guests as interstitials at the (110) twin boundary of HfO2 (monoclinic), in which the guest or its charge changes", "H as an interstitial, at charge +1, at the grain boundaries of HfO2 (monoclinic), in which the boundary changes"], "method": "Plane-wave PAW r²SCAN, at a cutoff of 540 eV, with no spin–orbit coupling, zero-point energy or entropy. The periodic cell has 324 sites and one guest for every 1.15 nm² of the boundary, 9.5 Å from its images. Its size is fixed, and its second boundary is 16.4 Å away. The learned potential PET-MAD proposed forms at the boundary from 116 starts, and another from 268 more. r²SCAN relaxed 29 of those forms, mostly the likeliest to be lowest, and then 2 distortions of its lowest. The perfect crystal, in a cell of 240 sites, was searched likewise. Throughout, the perfect crystal included, the guest is an added atom. It may prefer another sort of site, which isn't compared here. A guest beside a vacancy wasn't tried, and a large one may lie lower there. Relaxations ran to 0.015 eV/Å, looser than the program's default, on 2 k-points with a Gaussian smearing of 0.01 eV. Each energy is a single point, with a search for lower electronic states, extrapolated to no smearing. The other cells' meshes are about as dense. The other methods are such single points on r²SCAN's lowest structures, scaled to their own volume of HfO2: HSE06 (510 eV, lengths × 1), DD-PBE0 (510 eV, lengths × 1.001) and PBEsol (510 eV, lengths × 0.9974). DD-PBE0 is the dielectric-dependent hybrid, with 22.0% of exact exchange, from r²SCAN's ε∞ of the crystal. The hybrids' search is the program's lighter one, without its test of stability. The cell's charge is fixed, on a uniform background. No energy or level is corrected for its images, whose effect only partly cancels between sites, and the boundary has no space charge of its own. Levels are one-electron energies, averaged over the k-points and counted from the perfect crystal's valence edge in the same method. Up to four near the gap are listed, if they lie in it or have a fifth of their weight near the guest. Neighbours are an element's atoms up to 1.25 times as far as its nearest. A segregation energy is a form's energy less that of the guest's lowest form in the perfect crystal, so a negative one means that the boundary binds it. For that, the perfect crystal's form was copied to places in the middle of a grain of the same cell and relaxed there, and their mean is the zero. The other methods take one copy, and are corrected by how far that lies from the mean in r²SCAN. Whether the guest would dissolve or precipitate isn't tested.", "known_errors": "In our tests on 5 cases in oxides, twice the area moved the lowest segregation energy by 0.07 eV on average (12% of the mean size, and at most 0.29 eV). Harder searches on other potentials found a form over 0.05 eV lower, in the bulk or at the boundary, in none of 12 random cases.", "lab_check": "Our segregation energies in oxides have no lab check, as we found no usable measurement.", "clean_boundary": {"method": "r²SCAN", "crystal": "monoclinic", "disorientation_deg": 91.54, "energy_J_m2": 0.547, "excess_volume_A": 0.09, "roomiest_hole_radius_A": 2.13, "roomiest_hole_radius_in_the_bulk_A": 2.03, "repeat_in_coincidence_cells": 1, "found_by": "A search of 1,166 trials on interatomic potentials, ranked by the learned PET-MAD, varied the grains' slide, the boundary's number of atoms and its repeat, at the crystal's composition. r²SCAN relaxed the lowest candidates, and this is the lowest of those that ended soundly, or the simplest that ties with it. A candidate whose thin grains transformed to their middles fell lower, so this form is metastable in this cell."}, "gap_of_the_perfect_crystal_eV": {"r²SCAN": 4.59, "HSE06": 5.68, "DD-PBE0": 6.15, "PBEsol": 4.0}, "in_the_perfect_crystal": [{"form": "interstitial", "r²SCAN": {"nearest_site_of_the_clean_cell_A": 1.19, "guest_to_neighbours_A": {"O": [0.98]}, "guest_Voronoi_volume_A3": 8.5, "largest_move_of_the_host_A": 0.22, "guest_Bader_charge_e": 0.59, "levels": []}}, {"form": "interstitial", "r²SCAN": {"nearest_site_of_the_clean_cell_A": 1.18, "guest_to_neighbours_A": {"O": [0.97]}, "guest_Voronoi_volume_A3": 8.5, "largest_move_of_the_host_A": 0.21, "guest_Bader_charge_e": 0.59, "levels": [], "above_the_lowest_eV": 0.06}}], "in_a_grains_middle": [{"form": "interstitial", "r²SCAN": {"nearest_site_of_the_clean_cell_A": 1.25, "guest_to_neighbours_A": {"O": [0.98]}, "guest_Voronoi_volume_A3": 8.5, "largest_move_of_the_host_A": 0.28, "guest_Bader_charge_e": 0.59, "levels": [{"eV": 4.65, "filling": 0.0, "share_on_the_guest": 0.01, "share_within_3.2_A": 0.31}, {"eV": 4.74, "filling": 0.0, "share_on_the_guest": 0.01, "share_within_3.2_A": 0.2}, {"eV": 4.92, "filling": 0.0, "share_on_the_guest": 0.01, "share_within_3.2_A": 0.21}], "copies_from_their_mean_eV": [-0.02, -0.02, 0.02, 0.02]}, "HSE06": {"levels": [{"eV": 5.75, "filling": 0.0, "share_on_the_guest": 0.01, "share_within_3.2_A": 0.31}, {"eV": 5.86, "filling": 0.0, "share_on_the_guest": 0.01, "share_within_3.2_A": 0.21}, {"eV": 6.05, "filling": 0.0, "share_on_the_guest": 0.01, "share_within_3.2_A": 0.22}]}}], "at_the_boundary": [{"form": "interstitial, 3.4 Å from the plane", "such_places_per_nm2": 5.22, "r²SCAN": {"nearest_site_of_the_clean_cell_A": 1.14, "guest_to_neighbours_A": {"O": [0.97]}, "guest_Voronoi_volume_A3": 9.0, "largest_move_of_the_host_A": 0.2, "guest_Bader_charge_e": 0.57, "levels": [{"eV": 4.64, "filling": 0.0, "share_on_the_guest": 0.01, "share_within_3.2_A": 0.22}], "segregation_energy_eV": -0.25}, "HSE06": {"levels": [{"eV": 5.75, "filling": 0.0, "share_on_the_guest": 0.01, "share_within_3.2_A": 0.22}]}}, {"form": "interstitial, 4.0 Å from the plane", "such_places_per_nm2": 5.22, "r²SCAN": {"nearest_site_of_the_clean_cell_A": 1.2, "guest_to_neighbours_A": {"O": [0.98]}, "guest_Voronoi_volume_A3": 8.6, "largest_move_of_the_host_A": 0.22, "guest_Bader_charge_e": 0.58, "levels": [{"eV": 4.64, "filling": 0.0, "share_on_the_guest": 0.01, "share_within_3.2_A": 0.25}], "segregation_energy_eV": -0.17}}, {"form": "interstitial, 0.2 Å from the plane", "such_places_per_nm2": 5.22, "r²SCAN": {"nearest_site_of_the_clean_cell_A": 0.94, "guest_to_neighbours_A": {"O": [0.99]}, "guest_Voronoi_volume_A3": 8.3, "largest_move_of_the_host_A": 0.39, "guest_Bader_charge_e": 0.59, "levels": [], "segregation_energy_eV": -0.16}}, {"form": "interstitial, 3.9 Å from the plane", "such_places_per_nm2": 5.22, "r²SCAN": {"nearest_site_of_the_clean_cell_A": 1.11, "guest_to_neighbours_A": {"O": [0.98]}, "guest_Voronoi_volume_A3": 8.4, "largest_move_of_the_host_A": 0.15, "guest_Bader_charge_e": 0.59, "levels": [], "segregation_energy_eV": -0.15}}, {"form": "interstitial, 2.3 Å from the plane", "such_places_per_nm2": 5.22, "r²SCAN": {"nearest_site_of_the_clean_cell_A": 1.18, "guest_to_neighbours_A": {"O": [0.98]}, "guest_Voronoi_volume_A3": 8.3, "largest_move_of_the_host_A": 0.27, "guest_Bader_charge_e": 0.59, "levels": [], "segregation_energy_eV": -0.12}}, {"form": "interstitial, 1.3 Å from the plane", "such_places_per_nm2": 5.22, "r²SCAN": {"nearest_site_of_the_clean_cell_A": 1.27, "guest_to_neighbours_A": {"O": [0.98]}, "guest_Voronoi_volume_A3": 8.0, "largest_move_of_the_host_A": 0.42, "guest_Bader_charge_e": 0.58, "levels": [], "segregation_energy_eV": -0.08}}], "lowest_form": {"segregation_energy_eV": {"r²SCAN": -0.25, "HSE06": -0.26, "DD-PBE0": -0.26, "PBEsol": -0.23}, "agreement": "The methods agree on the sign. In r²SCAN, HSE06, DD-PBE0 and PBEsol the boundary binds the guest. They span 0.03 eV, or 12% of the largest."}, "structure": {"about": "The lowest form at the boundary, relaxed in r²SCAN, in Å, from the guest outwards. The boundary is normal to z.", "cell": [[9.748, 7.231, 0.0], [-6.136, 7.231, 0.0], [0.0, 0.0, 32.705]], "atoms": "H 0.00 0.00 0.00; O -0.56 0.77 0.19; O 2.06 0.50 -0.19; O 0.72 -1.08 1.81; O 0.91 -1.64 -1.54; Hf -0.68 0.60 2.38; Hf -1.70 0.77 -1.75; Hf 2.03 -1.54 0.18; Hf 1.17 2.32 0.03; O -1.76 -1.30 -1.42; O -1.92 -1.04 1.88; O -0.12 2.40 -1.63; O 0.98 1.88 2.01; O -3.18 0.52 -0.20; O 0.55 -3.22 0.40; Hf -0.65 -3.03 -1.40; Hf -0.72 -2.82 2.08; O -0.64 0.71 -3.47; Hf -3.32 -1.49 0.17; O 2.06 0.44 -3.07; O -1.63 2.36 2.45; O -2.09 -3.21 0.35; O 2.53 2.54 -1.70; O 3.38 -1.07 1.85; O -0.29 3.97 0.40; O 3.55 -1.33 -1.38; Hf 1.01 2.12 -3.35; Hf 3.68 0.77 -1.62; Hf 1.48 -1.51 -3.51; O 0.55 0.43 4.06; O -2.79 2.54 -1.75; Hf 1.94 -1.29 3.60; O -3.26 0.43 -3.11; O -2.10 0.39 4.01; O -0.13 -2.96 -3.45; O 3.22 -3.26 0.35; O 0.21 -2.50 3.85; Hf -1.48 4.18 -1.41; O 2.37 4.01 0.36; Hf -4.20 2.25 0.02; Hf 1.98 2.17 3.79; O 4.70 0.95 0.21; O -4.36 -1.65 -1.56; O 3.65 2.40 2.47; O -4.57 -1.09 1.83; O 0.72 -4.76 -1.68; O 3.19 0.40 3.97; Hf -3.38 -1.29 3.61; Hf -1.55 4.40 2.08; O -4.29 1.91 2.02; O -2.44 -3.06 3.32; Hf 4.62 0.63 2.24; O 0.34 -1.14 -5.17; O 2.87 -3.07 3.32; O -1.93 -4.70 -1.71; Hf -3.81 -1.54 -3.53; O -0.79 -4.83 2.48; Hf -3.32 2.16 3.80; O -0.96 4.22 -3.45; O 2.54 -3.19 -3.79; Hf -1.06 0.58 -5.53; O -2.75 -3.22 -3.78; O 0.55 1.93 -5.32; O 2.02 4.17 3.32; O -2.32 -1.08 -5.15; O -4.76 -3.21 0.39; O 0.09 5.54 -1.56; O 1.71 4.01 -3.77; O 4.67 0.71 -3.43; Hf -0.72 0.88 5.73; Hf 3.82 4.21 -1.42; Hf 1.14 5.75 0.17; Hf -4.30 2.14 -3.38; O -5.87 0.94 0.21; O 5.19 2.47 -1.69; Hf -3.35 -4.97 0.01; O 2.97 -1.08 -5.14; O 0.71 2.59 5.44; Hf -1.16 -2.85 -5.27; O -0.63 4.69 3.86; O 1.90 -1.69 5.60; Hf 3.74 4.42 2.08; O -4.75 0.44 4.03; O -0.76 -1.13 6.15; O -2.13 2.31 -5.55; O 6.01 -1.11 1.82; O -1.94 2.64 5.48; Hf -5.97 0.63 2.24; Hf 0.17 -2.92 5.88; O 2.70 5.92 -1.38; Hf -0.77 -6.46 -1.62; Hf 0.65 5.70 -3.52; O -3.40 -1.68 5.61; O 3.17 2.32 -5.55; Hf -2.48 -5.07 3.79; O -5.08 -2.52 3.86; O 6.30 1.90 2.01; O -5.93 0.73 -3.44; O 2.53 6.18 1.85; O 3.36 2.64 5.47; Hf 4.24 0.59 -5.50; Hf -3.42 -5.14 -3.36; Hf 1.08 5.95 3.60; O -5.43 -2.95 -3.46; O 5.84 0.44 4.02; Hf -2.00 4.38 -5.27; Hf 1.55 -1.35 -6.90; O -1.10 -4.59 5.47; O -4.96 -1.14 -5.17; O 1.55 -4.63 5.43; O 0.14 0.40 -7.30; Hf -0.67 4.31 5.88; Hf 4.57 0.87 5.69; O 7.39 0.51 -0.19; O -2.42 0.64 6.97; O -4.77 1.95 -5.34; O -1.29 -4.92 -5.54; Hf 1.58 2.12 -7.06; O 2.87 0.63 6.95; O 0.23 1.16 7.48; O -0.16 -2.64 -7.10; Hf 3.29 4.38 -5.28; O -2.50 0.38 -7.25; O 4.53 -1.13 6.13; O 5.63 -1.16 -5.16; O 2.80 0.38 -7.24; O 2.53 -3.10 -6.66; O -2.78 -3.10 -6.66; Hf 1.93 2.41 7.24; Hf -2.48 -1.38 7.41; O 1.05 5.55 5.60; Hf -3.75 -1.35 -6.90; O 7.36 0.40 -3.06; O 1.68 4.13 -6.66; Hf 2.82 -1.38 7.40; O -3.75 -4.64 5.44; O 5.84 1.92 -5.32; Hf -3.71 2.12 -7.07; O 2.13 6.15 -5.14; O -1.27 -3.14 7.61; Hf -6.02 0.87 5.69; Hf -5.12 -2.92 5.89; Hf -3.38 2.42 7.24; O 1.38 -3.09 7.64; O -7.40 0.40 3.98; Hf -6.35 0.59 -5.51; O -1.00 4.59 -7.09; O -6.06 -1.13 6.14; O 0.54 4.14 7.64; O -2.11 4.09 7.61; O -5.16 0.40 -7.29; Hf -2.53 -4.82 7.24; O 0.31 2.54 -8.71; Hf -1.13 0.82 -8.97; O 5.43 0.39 -7.28; Hf 0.70 5.88 -6.89; O -5.07 1.16 7.46; O -3.91 -3.10 7.65; O 1.46 -1.72 -8.89; Hf -2.87 -5.11 -7.06; O 3.19 4.09 7.60; O -1.10 -0.94 9.10; O 1.56 -0.96 9.07; O -5.45 -2.64 -7.10; O 5.52 1.15 7.46; O -2.33 2.58 -8.74; Hf 0.15 0.79 9.48; O -1.18 -1.19 -9.39; O 2.96 2.58 -8.74; Hf -0.23 -2.98 -9.13; Hf 1.98 5.85 7.40; O 1.85 2.08 9.26; Hf 0.11 -2.68 9.30; O -1.58 -6.60 6.95; O -3.83 -1.72 -8.89; O -3.73 -0.96 9.07; Hf 4.17 0.81 -8.96; O 1.15 -4.70 -8.71; O -1.49 -4.65 -8.73; O -0.83 2.54 9.68; O 4.19 -0.94 9.10; O -3.45 2.08 9.25; O -1.66 -6.85 -7.24; Hf -1.07 4.26 -9.13; O 4.12 -1.20 -9.39; Hf -0.73 4.55 9.30; O 0.62 5.51 -8.89; O 2.45 0.57 -10.20; O -2.85 0.57 -10.20; O 5.61 2.53 -8.70; O 0.01 -4.69 9.68; Hf -5.15 0.79 9.47; O -0.20 1.12 -10.75; Hf 1.52 2.36 -10.48; O -2.61 -5.15 9.25; Hf 4.22 4.25 -9.13; Hf 5.44 0.79 9.47; O 4.47 2.54 9.68; Hf -5.18 -2.68 9.31; Hf 2.42 -1.44 -10.67; O 0.72 6.27 9.07; Hf -6.42 0.81 -8.97; Hf -2.88 -1.44 -10.67; O -6.40 -0.94 9.10; Hf -2.55 -1.15 10.87; Hf 2.75 -1.15 10.87; O -1.48 -2.87 10.81; O -1.28 0.52 11.20; O 1.35 0.58 11.19; O 1.14 -2.49 11.03; Hf -3.77 2.36 -10.48; O 0.99 -3.16 -10.91; O -1.66 -3.21 -10.87; O -6.47 -1.20 -9.39; Hf -2.44 2.29 11.09; O 0.15 4.07 -10.91; Hf 2.86 2.29 11.10; O 3.82 -2.87 10.81; O -2.50 4.03 -10.87; O -3.94 0.59 11.18; O 4.01 0.52 11.19; O 2.79 4.03 -10.87; Hf -2.93 -4.88 -10.48; O 5.10 1.12 -10.75; O 0.30 4.74 11.03; O 2.98 4.36 10.81; O -4.15 -2.49 11.03; O -5.49 1.12 -10.75; O -4.31 -3.16 -10.91; Hf 1.58 5.79 -10.67; Hf -1.60 -4.94 11.09; O -2.00 -6.66 -10.20; O 1.15 -1.00 -12.32; O -1.50 -0.96 -12.36; Hf 1.90 6.09 10.87; O 1.49 1.95 -12.49; Hf -0.23 0.71 -12.77; Hf -0.28 -2.73 -12.57; O -0.84 2.65 12.56; Hf 0.21 0.97 12.85; O 3.80 -0.96 -12.36; O -6.58 0.52 11.19; O 6.65 0.59 11.18; O -4.15 -1.00 -12.32; O 2.30 -1.26 12.92; O -3.80 1.95 -12.49; O 1.84 2.39 12.90; Hf 0.65 -2.66 13.00; O -0.39 -0.97 13.27; O -1.16 2.50 -13.03; O -3.00 -1.26 12.92; O 0.00 -4.58 12.56; Hf -1.12 4.51 -12.57; O -3.45 2.39 12.90; O 4.45 2.65 12.56; Hf 5.07 0.71 -12.76; Hf -0.19 4.57 13.00; Hf -5.09 0.97 12.84; O -0.32 -4.73 -13.03; O -2.96 -5.28 -12.49; O 4.14 2.50 -13.03; Hf -5.52 0.71 -12.76; O 6.44 -1.00 -12.32; Hf 5.51 0.97 12.84; Hf -5.58 -2.72 -12.57; O -2.61 -4.84 12.90; Hf -4.64 -2.66 13.00; O -6.79 -0.96 -12.36; O 4.91 -0.97 13.27; O 1.46 5.97 12.92; O -1.97 -2.97 -13.85; Hf 2.37 -1.19 -14.11; Hf -2.93 -1.19 -14.12; O -5.68 -0.97 13.27; O 3.32 -2.97 -13.85; O 0.68 -2.46 -14.34; O 0.98 0.53 -14.53; O -1.67 0.49 -14.49; Hf 2.42 2.25 -14.28; O 2.48 4.26 -13.85; Hf -2.87 2.25 -14.28; O 0.77 1.11 14.80; Hf -1.99 -1.32 14.74; O 3.63 0.49 -14.49; O -0.84 -3.09 14.63; O 1.80 -3.03 14.66; O -1.84 0.76 14.96; O -0.16 4.78 -14.34; Hf 3.30 -1.32 14.74; O -4.31 0.53 -14.53; Hf -2.03 -4.98 -14.28; O -4.61 -2.46 -14.34; O 0.95 4.21 14.66; O -1.68 4.15 14.63; Hf 2.35 2.48 14.95; O -3.50 -3.03 14.66; O 3.45 0.76 14.96; Hf 1.53 6.04 -14.11; Hf -2.95 2.48 14.95; O -4.52 1.11 14.79; O 3.61 4.15 14.63; Hf -2.11 -4.75 14.95; O 6.28 0.53 -14.53; O 6.07 1.11 14.79; Hf 2.46 5.91 14.74; O -6.96 0.49 -14.49; O -0.40 -1.07 16.15; Hf -0.28 0.95 -16.18; O 1.17 2.66 -15.95; O -1.50 2.67 -15.99; O -1.00 -6.47 14.96; O 2.28 -1.51 -16.14; O -3.02 -1.51 -16.14; Hf 0.59 -2.81 -16.34; O -0.66 -4.56 -15.99; O 3.80 2.67 -15.99; O -4.13 2.66 -15.96; O 4.90 -1.07 16.15; O -3.29 -4.57 -15.96; Hf -0.25 4.42 -16.34; Hf 5.01 0.95 -16.18; Hf -5.58 0.95 -16.18; O -5.69 -1.07 16.15; O 1.44 5.72 -16.14; Hf -4.71 -2.81 -16.34"}, "run_times": ["relaxations with the learned potential PET-MAD, which propose the guest's sites, 2 runs (240 to 324 atoms): 890 to 3,227 s each on 16 vCPUs (AMD EPYC).", "r²SCAN relaxation, 22 runs (240 to 324 atoms): 168 to 827 s each on 16 vCPUs (AMD EPYC).", "drawing starts for a learned potential, 2 runs (240 to 324 atoms): 8 to 26 s each on 4 vCPUs (AMD EPYC, Intel Xeon).", "relaxations with a learned potential, and not DFT, 2 runs (241 to 325 atoms): 15 to 150 s each on one shared H100.", "r²SCAN relaxation, 2 runs (241 atoms): 18 to 20 s each on one H200.", "r²SCAN single point, with a search for lower electronic states, in the DFT code, 2 runs (240 to 324 atoms): 31 to 46 s each on one H200.", "r²SCAN single point, with a search for lower electronic states, in the DFT code, 2 runs (241 atoms): 575 to 579 s each on 16 vCPUs (AMD EPYC).", "r²SCAN relaxation, 40 runs (324 to 325 atoms): 22 to 52 s each on one H100.", "r²SCAN single point, with a search for lower electronic states, in the DFT code, 10 runs (325 atoms): 46 to 56 s each on one H100.", "r²SCAN band edges of the perfect crystal (12 atoms): 5 s on 16 vCPUs (AMD EPYC).", "HSE06 stresses of the perfect crystal, for its lattice, in the DFT code (12 atoms): 42 s on 16 vCPUs (AMD EPYC).", "HSE06 single point, with a search for lower electronic states, in the DFT code, 2 runs (325 atoms): 153 s each on one H100.", "HSE06 single point, with a search for lower electronic states, in the DFT code (324 atoms): 140 s on one H200.", "HSE06 band edges of the perfect crystal (12 atoms): 14 s on 16 vCPUs (AMD EPYC).", "r²SCAN electronic permittivity of the perfect crystal (12 atoms): 29 s on 16 vCPUs (AMD EPYC).", "DD-PBE0 stresses of the perfect crystal, for its lattice, in the DFT code (12 atoms): 34 s on 16 vCPUs (AMD EPYC).", "DD-PBE0 single point, with a search for lower electronic states, in the DFT code, 2 runs (325 atoms): 184 to 186 s each on one H100.", "DD-PBE0 single point, with a search for lower electronic states, in the DFT code (324 atoms): 170 s on one H200.", "DD-PBE0 band edges of the perfect crystal (12 atoms): 16 s on 16 vCPUs (AMD EPYC).", "PBEsol stresses of the perfect crystal, for its lattice, in the DFT code (12 atoms): 10 s on 16 vCPUs (AMD EPYC).", "PBEsol single point, with a search for lower electronic states, in the DFT code, 2 runs (325 atoms): 26 s each on one H100.", "PBEsol single point, with a search for lower electronic states, in the DFT code (324 atoms): 27 s on one H200.", "PBEsol band edges of the perfect crystal (12 atoms): 4 s on 16 vCPUs (AMD EPYC)."]}